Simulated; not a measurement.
{"property": "segregation of a dopant, solute or vacancy to a planar fault", "host": "InAs", "host_structure": "zinc-blende", "fault": "coherent twin boundary on (1 1 1)", "guest": "Si on a site of As, at a charge of −1", "series": ["Guests on sites of As at the coherent twin boundary on (1 1 1) in zinc-blende InAs"], "definition": "A segregation energy is that of the cell with the guest at a site, less that with it at the reference, 8.4 Å from the fault's middle. A negative one means that the fault binds the guest. The twin is a rotated one, which keeps the crystal's polarity. The cell has a uniform background of opposite charge, and no free carriers. The record is for this charge alone, which needn't be the stable one. The fault is polar: in r²SCAN an electron's potential energy steps by +0.012 eV across it, as the height rises towards the cation face. So a negative guest lies 0.012 eV higher anywhere above the fault, until free carriers screen the step. Its energies are shifted to count from the crystal on the other side, with the repeated cell's own field taken out. Every method takes r²SCAN's step, so they agree more than they otherwise would.", "method": "r²SCAN, with plane waves and PAW, in a fixed periodic cell of 240 sites, in which the faults lie 18 Å apart and the guest 15.0 Å from its images. The learned potential PET-MAD, which knows no charge, relaxed 20 starts, with the guest or its neighbours pushed off each site. r²SCAN relaxed every atom, from each ideal site, shaken and without symmetry. The plane waves faded out smoothly about a cutoff of 390 eV, with Gaussian smearing of 0.01 eV, and energies are taken to zero width. The k-mesh was 2×2×1, shifted off Γ. The DFT code's search for lower electronic states ran on each final structure, and included magnetic ones. HSE06 and PBEsol repeated the main sites as single points on r²SCAN's structures, at 300 and 300 eV. The structures were scaled by 0.996 for PBEsol, which brings the pure host to that functional's own volume. There is no spin–orbit coupling, and no vibration or temperature. Neighbours are listed out to 3.23 Å, or to 1.22 times the nearest one's distance if that is more.", "known_errors": "No segregation energy has been checked against a measurement. Wider or longer cells moved ten guests' energies by 0.003 eV (3%) on average, and at most by 0.019. A search with about three times the starts, and harder shakes, changed one of 32 cases drawn at random by over 0.01 eV: an interstitial H, by 0.08. None of those guests had a lone pair.", "segregation_energy_on_the_site_nearest_the_fault's_middle_eV": {"r2SCAN": 0.024, "HSE06": 0.023, "PBEsol": 0.023}, "agreement": "The methods agree on the sign. They span 0.001, or 4% of their mean size.", "lowest_site_near_the_fault": {"height_ang": -2.21, "segregation_energy_eV": {"r2SCAN": 0.007, "HSE06": 0.006, "PBEsol": 0.006}}, "sites": [{"height_ang": 1.33, "segregation_energy_eV": {"r2SCAN": 0.024, "HSE06": 0.023, "PBEsol": 0.023}, "r2SCAN": {"without_the_guest": {"stacking": "hexagonal", "neighbours_ang": "3 In at 2.645, 1 In at 2.654", "bader_charge_e": -0.85}, "neighbours_ang": "3 In at 2.557, 1 In at 2.568", "move_off_the_site_ang": 0.0, "bader_charge_e": -0.43, "gap_on_a_mesh_that_misses_the_band_edges_eV": 1.04}}, {"height_ang": -2.21, "segregation_energy_eV": {"r2SCAN": 0.007, "HSE06": 0.006, "PBEsol": 0.006}, "r2SCAN": {"without_the_guest": {"stacking": "cubic", "neighbours_ang": "4 In at 2.647", "bader_charge_e": -0.85}, "neighbours_ang": "4 In at 2.558", "move_off_the_site_ang": 0.0, "bader_charge_e": -0.44, "gap_on_a_mesh_that_misses_the_band_edges_eV": 1.05}}, {"height_ang": 4.85, "segregation_energy_eV": {"r2SCAN": 0.012}, "r2SCAN": {"without_the_guest": {"stacking": "cubic", "neighbours_ang": "4 In at 2.645", "bader_charge_e": -0.84}, "neighbours_ang": "4 In at 2.557", "move_off_the_site_ang": 0.0, "bader_charge_e": -0.43, "gap_on_a_mesh_that_misses_the_band_edges_eV": 1.06}}, {"height_ang": -5.74, "segregation_energy_eV": {"r2SCAN": -0.001}, "r2SCAN": {"without_the_guest": {"stacking": "cubic", "neighbours_ang": "4 In at 2.645", "bader_charge_e": -0.84}, "neighbours_ang": "4 In at 2.557", "move_off_the_site_ang": 0.0, "bader_charge_e": -0.43, "gap_on_a_mesh_that_misses_the_band_edges_eV": 1.06}}, {"height_ang": 8.38, "role": "the reference", "stands_at_eV": 0.012, "r2SCAN": {"without_the_guest": {"stacking": "cubic", "neighbours_ang": "4 In at 2.645", "bader_charge_e": -0.84}, "neighbours_ang": "4 In at 2.557", "move_off_the_site_ang": 0.0, "bader_charge_e": -0.43, "gap_on_a_mesh_that_misses_the_band_edges_eV": 1.06}}], "clean_fault_r2SCAN": {"energy_mJ_per_m2": 13.7, "expansion_along_the_normal_ang": 0.008, "volume_for_each_site_ang3": 28.51}, "perfect_crystal_r2SCAN": {"space_group": "F-43m (216)", "unstrained_cell_to_which_the_indices_refer": {"a_ang": 6.109, "b_ang": 6.109, "c_ang": 6.109, "alpha": 90.0, "beta": 90.0, "gamma": 90.0}, "bulk_modulus_at_fixed_shape_and_sites_GPa": 57, "unstrained_gap_eV": 0.09}, "structures_r2SCAN": {"about": "The atoms are those nearest the guest, in Å from it, with z along the fault's normal.", "cell_ang": [[12.959, -7.482, 0.0], [0.0, 14.964, 0.0], [0.0, 0.0, 35.287]], "at_a_height_of_1.33_ang": ["Si 0.000 0.000 0.000", "In 2.089 1.205 0.849", "In -2.089 1.206 0.850", "In -0.002 -2.412 0.850", "In 0.001 0.001 -2.568", "As 2.172 1.254 3.513", "As 0.000 -2.508 3.514", "As 2.143 -3.748 0.008", "As -2.173 1.254 3.514", "As 2.175 3.731 0.008", "As -4.318 0.018 0.008", "As -2.174 3.730 0.008", "As 4.319 0.018 0.008", "As -2.144 -3.749 0.008", "As 0.001 -2.478 -3.553", "As 2.147 1.240 -3.553", "As -2.146 1.240 -3.553"], "at_the_reference": ["Si 0.000 0.000 0.000", "In 2.089 1.206 0.846", "In -0.002 -2.412 0.848", "In -2.089 1.206 0.848", "In 0.000 0.000 -2.558", "As 2.171 1.254 3.512", "As 2.145 -3.746 0.010", "As -2.147 -1.239 -3.534", "As 2.149 -1.239 -3.534", "As -0.001 -2.508 3.514", "As 0.002 2.480 -3.533", "As -2.173 1.253 3.514", "As 2.172 3.733 0.010", "As -2.147 -3.747 0.010", "As -4.317 0.015 0.010", "As -2.172 3.732 0.010", "As 4.319 0.015 0.010"]}, "run_times": ["r²SCAN relaxation of the perfect crystal, in the DFT code (2 atoms): 10 s on 8 vCPUs (AMD EPYC).", "r²SCAN relaxation of a fault, with single points of it and of the perfect crystal, in the DFT code, 2 runs (20 to 40 atoms): 141 to 866 s each on 16 vCPUs (AMD EPYC, Intel Xeon).", "a search of a guest's sites and forms on the learned potential PET-MAD (240 atoms): 111 s on 16 vCPUs (AMD EPYC).", "r²SCAN runs of the wide cell without a guest, in the DFT code, 2 runs (240 atoms): 143 to 528 s each on 16 vCPUs (AMD EPYC, AMD EPYC 9755).", "r²SCAN relaxation and single point of a guest at one site, in the DFT code, 5 runs (240 atoms): 1,371 to 1,731 s each on 16 vCPUs (AMD EPYC, Intel Xeon).", "HSE06 single points on r²SCAN's structures, in the DFT code (240 atoms): 121 s on one H100.", "PBEsol search for the perfect crystal's volume, in the DFT code (2 atoms): 4 s on 8 vCPUs (AMD EPYC).", "PBEsol single points on r²SCAN's structures, in the DFT code, 3 runs (240 atoms): 785 to 2,365 s each on 16 vCPUs (Intel Xeon)."]}